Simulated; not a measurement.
{"material": "amorphous Sb₁₈As₁₁Ge₁₀Se₆₁", "family": "chalcogenide glasses", "design": {"Ge": 10, "As": 11, "Sb": 18, "Si": 0, "Ga": 0, "chalcogens": {"Se": 100}}, "nominal_atomic_percent": {"Sb": 18, "As": 11, "Ge": 10, "Se": 61.0}, "method": "One small cell of this glass, which a learned potential quenched from the melt. r²SCAN-D3 in the DFT code relaxed the atoms without spin, in a cell whose volume the potential had set, and HSE06 was run on the result. A gap lies between a cell's highest filled and lowest empty levels at Γ. The gap without tail states leaves about four orbitals per hundred atoms out of each band. The formation energy is from the elements' crystals, with no correction. The quench is many orders of magnitude faster than any real melt's, and the glass has no hydrogen or pores, so a deposited film may be denser or lighter. This composition may crystallise or unmix when it is really melted. In tests r²SCAN-D3 lowered the potential's resting cells by 20 to 75 meV/atom, so the potential's structures are approximate.", "check_against_measurements": "None of these values has been checked against measurements.", "atoms_in_the_cell": {"As": 9, "Ge": 8, "Sb": 15, "Se": 50}, "shows_crystalline_order": false, "formation_energy_ev_per_atom": -0.152, "r2scan_gap_ev": 1.129, "r2scan_gap_without_tail_states_ev": 1.718, "hse06_gap_ev": 1.561, "hse06_gap_without_tail_states_ev": 2.186, "relaxation": {"converged": true, "steps": 12, "energy_change_ev": -1.981, "largest_force_left_ev_per_angstrom": 0.047}, "structure_from_the_learned_potential": {"cubic_cell_side_angstrom": 13.651, "positions_angstrom": {"As": [[1.063, 3.191, 10.504], [8.978, 7.329, 0.513], [11.815, 8.303, 4.853], [3.94, 5.393, 12.388], [13.125, 13.09, 3.159], [0.338, 7.731, 7.9], [1.711, 0.983, 11.52], [12.957, 5.833, 2.265], [5.803, 8.618, 4.229]], "Ge": [[0.545, 9.878, 10.2], [11.883, 2.699, 3.29], [3.03, 0.121, 3.62], [7.799, 1.33, 7.005], [7.133, 11.962, 7.175], [5.585, 2.18, 13.541], [9.36, 4.563, 7.385], [0.652, 13.457, 9.639]], "Sb": [[5.495, 4.264, 5.982], [5.56, 8.866, 12.316], [11.356, 0.217, 1.193], [5.512, 12.351, 10.681], [7.783, 11.744, 13.651], [9.249, 10.728, 4.344], [2.606, 7.581, 4.997], [10.973, 6.237, 9.89], [3.13, 0.699, 6.937], [7.114, 6.369, 9.926], [8.758, 2.855, 12.725], [8.206, 5.5, 3.803], [1.818, 3.114, 0.975], [11.08, 9.858, 12.147], [11.028, 1.465, 9.774]], "Se": [[8.432, 13.362, 8.63], [3.842, 10.842, 11.924], [12.458, 2.682, 0.972], [5.088, 11.446, 8.236], [9.948, 1.322, 3.097], [6.488, 2.641, 11.422], [1.496, 5.001, 2.751], [7.519, 5.985, 6.775], [12.331, 9.275, 8.838], [6.418, 9.906, 1.126], [3.166, 2.217, 4.795], [6.828, 13.518, 5.369], [1.34, 9.343, 6.407], [9.109, 8.001, 9.621], [3.577, 7.475, 13.422], [3.663, 9.198, 3.289], [4.364, 0.188, 0.3], [11.837, 4.863, 4.236], [9.751, 2.506, 6.287], [4.824, 7.871, 6.343], [8.239, 9.953, 6.631], [9.738, 8.251, 3.603], [7.242, 6.391, 12.634], [13.393, 8.13, 3.007], [12.108, 12.744, 10.022], [9.338, 5.173, 1.419], [2.57, 12.31, 5.406], [0.025, 10.267, 12.465], [1.515, 4.775, 12.46], [11.116, 7.385, 13.051], [7.553, 1.824, 1.123], [4.505, 4.128, 0.845], [6.083, 2.67, 7.964], [9.644, 0.6, 11.858], [3.777, 1.084, 10.4], [6.891, 3.207, 4.11], [11.723, 10.706, 5.097], [11.328, 5.82, 7.327], [9.242, 4.159, 9.764], [5.982, 6.58, 2.958], [5.128, 13.433, 2.539], [1.787, 7.9, 9.84], [10.179, 10.9, 0.768], [12.471, 3.086, 11.304], [5.199, 8.085, 9.747], [0.688, 1.29, 7.78], [7.736, 10.678, 11.256], [1.446, 13.398, 1.839], [13.314, 1.372, 4.6], [1.874, 11.532, 9.091]]}}, "structure_relaxed_by_dft": {"cubic_cell_side_angstrom": 13.651, "positions_angstrom": {"As": [[1.258, 2.932, 10.412], [8.861, 7.484, 0.476], [11.7, 8.516, 4.946], [3.881, 5.506, 12.452], [13.588, 12.554, 2.902], [0.119, 7.667, 7.838], [1.669, 0.768, 11.594], [12.818, 5.589, 2.269], [5.499, 8.869, 4.393]], "Ge": [[0.493, 9.664, 10.295], [12.097, 2.176, 3.018], [3.313, 0.095, 3.529], [7.567, 1.436, 6.998], [7.005, 12.016, 7.286], [5.732, 2.528, 13.589], [9.109, 4.645, 7.326], [0.689, 13.278, 9.637]], "Sb": [[5.334, 4.426, 5.861], [5.406, 8.937, 12.718], [12.032, 13.324, 0.71], [5.544, 12.443, 10.869], [8.094, 11.87, 0.448], [9.131, 10.955, 4.249], [2.392, 7.48, 5.053], [10.926, 6.345, 9.688], [3.385, 0.453, 6.885], [6.961, 6.398, 10.204], [8.796, 3.289, 12.595], [8.146, 5.66, 3.888], [1.801, 3.045, 0.886], [10.953, 9.918, 12.058], [11.018, 1.46, 9.697]], "Se": [[8.224, 13.547, 8.692], [3.854, 11.018, 12.184], [12.802, 2.621, 0.777], [5.05, 11.422, 8.447], [10.281, 0.784, 2.269], [6.466, 2.945, 11.398], [1.539, 5.093, 2.433], [7.211, 6.066, 6.878], [12.202, 9.218, 8.888], [7.08, 10.258, 2.062], [3.086, 2.103, 4.842], [6.701, 13.53, 5.431], [1.021, 9.29, 6.334], [8.926, 7.983, 9.606], [3.075, 7.481, 13.34], [3.347, 9.041, 3.249], [4.673, 0.401, 0.161], [11.903, 4.256, 4.157], [9.447, 2.599, 6.171], [4.577, 8.039, 6.469], [8.055, 10.08, 6.506], [9.638, 8.493, 3.621], [7.184, 6.195, 12.855], [13.334, 7.805, 3.147], [12.101, 12.745, 10.075], [9.571, 5.502, 1.611], [3.029, 12.105, 5.192], [13.615, 10.093, 12.526], [1.509, 4.575, 12.308], [10.954, 7.454, 12.908], [7.743, 2.29, 1.1], [4.517, 4.373, 0.891], [5.85, 2.777, 7.868], [9.719, 0.928, 11.862], [3.877, 0.937, 10.689], [6.631, 3.428, 3.893], [11.758, 10.868, 5.023], [11.106, 5.844, 7.081], [9.286, 4.204, 9.681], [5.949, 6.823, 3.109], [5.419, 0.093, 2.402], [1.566, 7.615, 9.796], [10.656, 10.937, 0.862], [12.592, 3.227, 10.915], [5.257, 8.325, 10.211], [0.89, 0.992, 7.711], [7.893, 10.467, 11.938], [1.837, 13.434, 1.696], [13.224, 0.681, 4.449], [1.801, 11.262, 9.135]]}}, "run_times": ["a learned potential's quench at 0.5 K/ps in LAMMPS, 4 melts to a run, 4 runs (400 atoms): 6,147 to 6,396 s each on 4 vCPUs (AMD EPYC).", "a learned potential's quench of 6 small cells in LAMMPS (82 atoms): 370 s on 4 vCPUs (AMD EPYC).", "r²SCAN-D3 relaxation, 6 runs (78 to 82 atoms): 154 to 509 s each on 16 vCPUs (Intel Xeon).", "r²SCAN-D3 single point, 6 runs (78 to 82 atoms): 17 to 25 s each on 16 vCPUs (Intel Xeon).", "HSE06 single point, 6 runs (78 to 82 atoms): 56 to 78 s each on 16 vCPUs (Intel Xeon)."]}